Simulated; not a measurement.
{"formula": "Mg2TcN3", "space_group": "P-1", "property": "Bader charges", "method": {"name": "r²SCAN, with Bader's analysis of the density", "program": "our DFT code", "known_error": "In our tests on over 100 crystals, our DFT code's and VASP's mean charges of an element differed by 0.01 e in the median, and by about 0.3 e at most, in perchlorates, where our DFT code's match a calculation with all the electrons."}, "notes": ["Sites are numbered by element in the order of the structure's list, and are given only where an element's atoms differ by 0.05 e or more.", "A Bader charge is not an oxidation state: in a salt it's usually smaller, and in an alloy it also counts how the atoms share the space.", "Our own script averages the atoms' charges, and gives any maximum of the density on a bond between two like atoms of a non-metal or metalloid to those atoms.", "The remaining notes are on the crystal's structure and ground state.", "r²SCAN can choose the wrong magnetic order, or give one to a crystal that really has none."], "caution": "The crystal's structure or ground state is in some doubt; see the notes after the results.", "structure": {"cell": {"a": 5.396, "b": 5.65, "c": 5.703, "alpha": 65.82, "beta": 65.41, "gamma": 67.57}, "sites": [["Mg", "2i", 0.0769, 0.4278, 0.2516], ["Mg", "2i", 0.4159, 0.7458, 0.587], ["Tc", "2i", 0.275, 0.9271, 0.0772], ["N", "2i", 0.0534, 0.7784, 0.9273], ["N", "2i", 0.258, 0.6163, 0.3807], ["N", "2i", 0.4206, 0.091, 0.2476]], "relaxed_in": "r²SCAN", "starting_structure": "a guess, made by putting other elements into another crystal's structure, and relaxing or resizing it with learned potentials"}, "values": {"mean_charges_e": {"Mg": 1.71, "Tc": 1.71, "N": -1.71}, "charges_of_unlike_sites_e": {"N1": -1.69, "N2": -1.82, "N3": -1.63}, "mean_basin_volumes_Å3": {"Mg": 4.9, "Tc": 11.8, "N": 16.0}}, "ground_state": {"method": "r²SCAN", "program": "our DFT code", "energy_above_hull_meV_per_atom": 0, "magnetic_order": "antiferromagnetic"}, "notes_on_the_results": {"notes": ["The remaining notes are on the crystal's structure and ground state.", "Without a U, the gap in r²SCAN of a compound with moments on an open d shell can be several times too narrow."]}, "run_times": {"this_property": ["Our DFT code, r²SCAN single point with Bader charges (24 atoms, 168 k-points, spin-polarised): 54 s on 16 vCPUs (AMD EPYC)."]}}